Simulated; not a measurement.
{"reaction": "MoF6 + SiH3NHSiH3 → Mo(N(SiH3)2)F5 + HF", "site": "SiH3NHSiH3 stands for an imide bridge. The surface is silicon nitride.", "what": "Exchange. It breaks Mo–F and H–N, and makes Mo–N and H–F.", "about": "In area-selective deposition, unwanted growth often starts at a few sites or flaws of the surface that should stay bare. This is one first reaction at such a site, of a precursor, a fragment of one, an inhibitor, a co-reactant or a by-product. The second reactant is a small molecule that stands for one site of a surface, and its other groups only cap the bonds that would go on into the solid. It's free in the gas, so it lacks the solid's stiffness, crowding and neighbouring sites, and a cap that bends round and binds can set a value or a trend. Each molecule is taken as a monomer, though some dimerise, as many of Al's do. The entropies and rates are those of two free molecules, so they don't give a chance of sticking to a surface. The reaction was listed by rule, so the same pair may react faster in another way, and its molecules may never have been made. A complex may be held by a cap, and needn't be the lowest. Formulas show which atoms were joined at the start, and no multiple bonds.", "method": {"program": "PySCF 2.15.1, in Gaussian basis sets with density fitting. Elements beyond Kr have scalar-relativistic core potentials, and lighter ones no relativity.", "search": "The learned potential OrbMol-v2 searched each molecule's shapes, conformers and spins. It sought the path from random guesses with the bonds half made, and by drawing the free molecules together, and followed each saddle down on both sides. Isomers of one complex are taken to interconvert freely.", "structures": "The lowest few forms of each molecule and the lowest path's saddles were relaxed in ωB97X-D3(BJ), in def2-TZVP with def2-SVP on C and H. So were that path's intermediates, and the reactants' complex and the deepest one where the potential binds them by over 34 kJ/mol, in one whole spin. That functional also gave the harmonic vibrations (by finite differences), the dipoles, the Mayer bond orders and the Hirshfeld charges, whose free atoms are spherical, spin-restricted Hartree–Fock ones.", "energies": "Single points on those structures in def2-TZVPD, with no counterpoise correction. ωB97M-V is the main method, and each molecule has the spin that is lowest in it. Open shells are unrestricted, and so is a singlet saddle, pair's complex or molecule with a partly filled d shell, where ωB97X-D3(BJ) finds that lower. Those states were tested for stability only in that functional, from which the others start. The d⁰ molecules of Cr, Ru and Os were tested too, unless a doubt says otherwise, but are taken as open shells only where all four functionals prefer that by 8 kJ/mol or more, since exact exchange favours it. Other singlet molecules are restricted and untested. r²SCAN has no exact exchange, and usually puts barriers too low. Spin–orbit coupling is left out, but for the levels of free O, OH and halogen atoms, which are from separate first-order PBE0 runs in our DFT code.", "CCSD(T)": "On restricted Hartree–Fock orbitals with a frozen core, in def2-TZVPP, plus MP2's change on going to def2-QZVPP. It isn't extrapolated to a complete basis. Transition metals' outer s and p shells, and the d shells of Ga to Br and In to I, are correlated in these valence bases with no counterpoise correction, which overbinds their saddles and complexes (by up to 26 kJ/mol, or 39%, in a few tests in MP2).", "thermal_terms": "Ideal gases at 1 bar, of rigid rotors with unscaled harmonic vibrations, each in one conformer. The entropy of modes under about 100 cm⁻¹ is damped by Grimme's formula. All the methods share these terms.", "rates": "Transition-state theory from the free reactants over each saddle, with Eckart's tunnelling. That is in series with their meeting, as hard spheres 5 Å across, and with the products' parting, by detailed balance with such a meeting (or for a single product, with its falling apart at kT/h). They're forward rates, in the limit of high pressure, with any complex in a steady state. An error of 10 kJ/mol changes one eightfold at 300 °C. The shared entropies' error can be tenfold too, and isn't in the spread."}, "known_errors": ["Against measurements on small molecules, ωB97M-V missed three of our five marks. Its reaction enthalpies are off by 7 kJ/mol on average (8%) in 27 cases with no transition metal, which passed, and by 20 (24%) in 14 with one, which missed. Its 16 rates of abstraction are off threefold on average, which passed. Its 12 other rates are off twentyfold, and their changes between like cases by 106%, which missed. The worst are its only two of transition metals: Ti(NMe2)4 with NH3 is ten million times too slow, for no known reason, and Fe(CO)4 with H2, which changes spin, 20,000 times too fast. Its 20 activation energies are off by 7 kJ/mol (42%), which missed. In that order CCSD(T), which lacks that Ti case, is off by 6%, 16%, elevenfold, eightfold and 21%. Four more cases have no calculated rate. Nearly all the rates are of silanes and germanes, and none is of Mo, W, Ru, Rh or Ir, nor of an exchange between centres, a silylation, an addition to an oxo or a transfer of O.", "In 47 random cases with a rate, most of them small, a separate search from other random starts gave one over ten times higher in 1 (2%), by 300,000 times, and over ten times lower in 2.", "DFT refines only the potential's lowest saddle for a stage, unless that fails. ", "No site's model was checked against a measurement on a surface. So a small difference between two sites may be chance."], "molecules": {"MoF6": {"spin": "singlet", "reacting_bonds": ["Mo–F 1.82 Å, order 0.97"], "charges_e": ["Mo +1.15"], "dipole_D": 0.0, "symmetry_number": 24}, "SiH3NHSiH3": {"spin": "singlet", "reacting_bonds": ["H–N 1.01 Å, order 0.91"], "dipole_D": 0.92, "symmetry_number": 2}, "Mo(N(SiH3)2)F5": {"spin": "singlet", "reacting_bonds": ["Mo–N 1.88 Å, order 1.24"], "charges_e": ["Mo +1.07"], "dipole_D": 4.9, "symmetry_number": 2}, "HF": {"spin": "singlet", "reacting_bonds": ["H–F 0.93 Å, order 0.97"], "dipole_D": 1.9, "symmetry_number": 1}}, "reaction_enthalpy_at_298_K_kJ_mol": {"ωB97M-V": 25.5, "PW6B95-D3(BJ)": 15.8, "PBE0-D3(BJ)": 21.7, "r²SCAN-D4": 33.3, "CCSD(T)": 2.5, "range": "30.8 kJ/mol, 156% of their mean size", "signs": "agree"}, "of_which_zero_point_kJ_mol": -6.1, "reaction_entropy_at_298_K_J_mol_K": -14.7, "ωB97M-V_reaction_free_energy_at_1_bar_kJ_mol": {"100 °C": 31.2, "200 °C": 32.6, "300 °C": 33.9, "400 °C": 35.1}, "paths": [{"whole_spin": "singlet", "tries": 128, "path": "The lowest found. A lower one may exist.", "stages": [{"saddle_between": "the reactants' complex and the products' complex, by descents on the potential, whose saddle is like this one", "imaginary_mode_cm-1": "392i", "enthalpy_over_the_free_reactants_at_298_K_kJ_mol": {"ωB97M-V": 79.8, "PW6B95-D3(BJ)": 74.5, "PBE0-D3(BJ)": 77.6, "r²SCAN-D4": 74.8, "CCSD(T)": 73.3, "range": "6.5 kJ/mol, 9% of their mean size", "signs": "agree"}, "of_which_zero_point_kJ_mol": 1.7, "entropy_at_298_K_J_mol_K": -190.6, "parting": ["Mo–F 2.29 Å, order 0.48", "H–N 1.39 Å, order 0.26"], "forming": ["Mo–N 2.06 Å, order 0.84", "H–F 1.06 Å, order 0.65"], "charge_on_the_first_reactants_atoms_e": -0.03, "structure_Å": "Mo 0.00 0.00 0.00; F -1.70 -0.53 -0.40; F 1.23 -1.11 0.75; F 0.24 -1.17 -1.43; F -0.72 1.68 -0.26; F -0.67 0.01 1.70; F 1.35 1.39 1.22; Si 2.79 -0.10 -1.77; H 2.39 -0.45 -3.15; H 4.01 0.74 -1.81; H 3.03 -1.30 -0.95; N 1.53 0.92 -1.04; H 1.77 1.41 0.24; Si 1.08 2.27 -2.10; H 0.91 3.52 -1.32; H 2.24 2.41 -3.02; H -0.12 1.93 -2.89"}]}], "rates": {"°C": [100, 200, 300, 400], "log10_rate_constant_cm3_per_molecule_and_s": {"ωB97M-V": [-27.4, -24.9, -23.1, -21.9], "PW6B95-D3(BJ)": [-26.7, -24.3, -22.6, -21.4], "PBE0-D3(BJ)": [-27.1, -24.6, -22.9, -21.7], "r²SCAN-D4": [-26.7, -24.3, -22.7, -21.5], "CCSD(T)": [-26.5, -24.1, -22.5, -21.4], "range": [0.9, 0.8, 0.6, 0.5]}, "ωB97M-V_log10_chance_per_collision": [-17.9, -15.4, -13.7, -12.4], "ωB97M-V_limited_at_300_°C_by": "a saddle", "ωB97M-V_tunnelling_factor_at_the_highest_saddle": [1.1, 1.1, 1.0, 1.0]}, "run_times": ["search over shapes, conformers and spins, with the learned potential OrbMol-v2, 4 runs (2 to 15 atoms): 12 to 37 s each on 4 vCPUs (AMD EPYC, Intel Xeon).", "ωB97X-D3(BJ) relaxations and vibrations, and single points in four functionals, in PySCF (7 atoms): 222 s on 8 vCPUs (Intel Xeon).", "ωB97X-D3(BJ) relaxations and vibrations, and single points in four functionals, in PySCF, 2 runs (2 to 10 atoms): 10 to 154 s each on 4 vCPUs (AMD EPYC, Intel Xeon).", "ωB97X-D3(BJ) relaxations and vibrations, and single points in four functionals, in PySCF (15 atoms): 1,156 s on 16 vCPUs (AMD EPYC).", "search for a reaction's path, with the learned potential OrbMol-v2, 2 runs (17 atoms): 523 to 571 s each on 16 vCPUs (AMD EPYC).", "ωB97X-D3(BJ) saddle search and vibrations, and single points in four functionals, in PySCF (17 atoms): 1,123 s on 16 vCPUs (AMD EPYC).", "CCSD(T) in a triple-zeta basis, and MP2 in that and a quadruple-zeta one, in PySCF, 2 runs (15 to 17 atoms): 4,384 to 7,373 s each on 32 vCPUs (AMD EPYC, Intel Xeon).", "CCSD(T) in a triple-zeta basis, and MP2 in that and a quadruple-zeta one, in PySCF (7 atoms): 585 s on 16 vCPUs (AMD EPYC).", "CCSD(T) in a triple-zeta basis, and MP2 in that and a quadruple-zeta one, in PySCF (10 atoms): 98 s on 8 vCPUs (AMD EPYC).", "CCSD(T) in a triple-zeta basis, and MP2 in that and a quadruple-zeta one, in PySCF (2 atoms): 4 s on 4 vCPUs (AMD EPYC)."]}